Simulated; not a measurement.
{"formula": "LiGd(CO3)2", "space_group": "C2/c", "property": "effective masses", "method": {"name": "r²SCAN without spin–orbit coupling or phonons, as the bare bands' conductivity masses, averaged over each edge's carriers at 300 K", "program": "The DFT code and BoltzTraP2 26.3.1"}, "notes": ["A carrier's mass is the harmonic mean over directions.", "The distance to the next band is the least at one k-point, among the states within 0.1 eV of the edge.", "A density-of-states mass is that of one band with both spins which would hold as many carriers.", "Spin–orbit coupling on its heavy atoms can change the masses markedly.", "The moments are held in their order, which a real crystal may have lost at 300 K. Another order, even of nearly the same energy, can halve or double a heavy mass.", "Values are capped at 50 mₑ. A heavier mass is only rough, and the interpolation's noise can make it far too light.", "Coordinates of k are in the reciprocal axes of the conventional cell.", "The remaining notes are on the crystal's structure and ground state.", "The gap in r²SCAN is typically 20 to 30% too narrow, by our tests.", "r²SCAN can choose the wrong magnetic order, or give one to a crystal that really has none."], "caution": "Some of these results are doubtful; see the notes after them.", "structure": {"cell": {"a": 9.823, "b": 7.668, "c": 6.73, "beta": 124.21}, "sites": [["Li", "4e", 0, 0.2463, 0.25], ["Gd", "4e", 0, 0.8049, 0.25], ["C", "8f", 0.2297, 0.4476, 0.6298], ["O", "8f", 0.1192, 0.3317, 0.5616], ["O", "8f", 0.1196, 0.0779, 0.1908], ["O", "8f", 0.2004, 0.4067, 0.0203]], "relaxed_in": "r²SCAN", "starting_structure": "a guess, made by putting other elements into another crystal's structure, and relaxing or resizing it with learned potentials"}, "values": {"electron_mass_mₑ": "over 50", "electron_masses_by_direction_mₑ": {"at 14° from [101]": "over 50", "along b": "over 50", "at 11° from [10−1]": "over 50"}, "electron_density_of_states_mass_mₑ": 28, "effective_density_of_conduction_states_at_300_K_per_cm3": 3.7e+21, "conduction_bottom_at": "zone-boundary point k = (1, 0, 0)", "distance_to_the_next_conduction_band_of_its_spin_eV": 0.0, "distance_to_the_conduction_bottom_of_the_other_spin_eV": 1.25, "hole_mass_mₑ": 2.7, "hole_masses_by_direction_mₑ": {"along a": 1.4, "normal to the ab plane": 4.3, "along b": 4.9}, "hole_density_of_states_mass_mₑ": 1.8, "effective_density_of_valence_states_at_300_K_per_cm3": 6.2e+19, "valence_top_at": "zone-boundary point k = (1, 0, 0)", "distance_to_the_next_valence_band_of_its_spin_eV": 0.19, "distance_to_the_valence_top_of_the_other_spin_eV": 0.14}, "ground_state": {"method": "r²SCAN", "program": "dft", "energy_above_hull_meV_per_atom": 0, "magnetic_order": "ferromagnetic", "kind_of_order_is_decided_in_this_method": false}, "notes_on_the_results": {"notes": ["Electrons, whose edge lies at the zone-boundary point k = (1, 0, 0): 120 mₑ at 14° from [101], 160 along b and 200 at 11° from [10−1], with a harmonic mean of 160. Their density-of-states mass, that of one band with both spins which would hold as many carriers as all their valleys do, is 28.2 mₑ. At the edge's own wavevector, the next band of its spin lies 0.04 eV higher. Among the states within 0.1 eV of the edge, that vertical distance falls to zero. The other spin's edge lies about 1.25 eV higher.", "HSE06 puts the conduction bottom in the other spin, so the electrons' masses may differ from these.", "The conduction bottom is probably gadolinium's empty 4f level, as it chiefly was in 161 of the 162 similar crystals with such heavy electrons whose edges we analysed. The electrons' masses then depend strongly on where that level falls, and in one repeat a second code's was nearly three times as heavy.", "The remaining notes are on the crystal's structure and ground state.", "The magnetic order is undecided, since the lowest states are too close to rank with confidence.", "The gap depends on the order: in r²SCAN and on the same k-points, another state, with opposed spins and no net moment, has a gap that is 0.10 eV wider."], "on_the_method": {"known_error": "We have no test on magnets or on bands as narrow as its electrons', whose masses depend strongly on the functional, and whose real carriers often hop as small polarons."}}, "run_times": {"this_property": ["r²SCAN single point with band energies, 5 runs (20 atoms, 192 k-points, spin-polarised): from 25 s (bands at 70 k-points) to 63 s (bands at 320 k-points) on 16 vCPUs (Intel Xeon), summing to 3.4 min.", "BoltzTraP2, band interpolation and Boltzmann transport (20 atoms, 19 bands, 488 irreducible k-points): 12 s on 4 vCPUs (Intel Xeon).", "Together these used 55 vCPU-minutes."]}}